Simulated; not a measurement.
{"formula": "Na2Pb2(CO3)3", "space_group": "Amm2", "property": "orbital make-up of the electronic states", "method": {"name": "r²SCAN, with Löwdin's projections of the states", "program": "our DFT code", "known_error": "In our tests on 61 crystals, our DFT code and VASP agreed within 0.05 eV on a centre and 1 point on a share nine times in ten, but another choice of orbitals often changes a share by 10 to 60% of itself, and typically moves a centre by 0.1 eV, or by 0.3 for an early metal's d and 0.7 for a metal's p."}, "notes": ["Our DFT code projects the states on free atoms' orbitals, made orthogonal by Löwdin's method, and our own script averages over energy, so counts and shares are approximate.", "A shell's centre is the mean energy of the middle 80% of its filled states, over all its element's atoms, and its marks are the means around their 10% and 90% points. Its count includes its share of the bonds, so a formally empty shell has one too.", "What a shell has below the lowest energy that is counted, as in the 2s bands of N, O and F, is left out, so its count can be short.", "Energies are from the valence-band top, and states are counted down to −12 eV, or −17 for Pb 6s. A shell may have gaps between its marks, so its centre is a mean and needn't be a level. Weight in a distant band can pull a mark far out, and the centre too.", "The shares of the highest filled and the lowest empty state are means over any states that are degenerate with them. Those within 0.3 eV can differ, since a flatter band nearby can outweigh that state.", "The rest of the states lies in shells that aren't named, such as most elements' outer s, or in no orbital, as between the atoms. Most metals' empty p shells aren't projected on, so their neighbours' counts and shares take in part of that weight.", "These states are calculated without spin–orbit coupling, which would split Pb 6p.", "The remaining notes are on the crystal's structure and ground state.", "The gap in r²SCAN is typically 20 to 30% too narrow, by our tests.", "With spin–orbit coupling a gap in r²SCAN is usually too narrow, so it needn't be nearer the real one than the gap without."], "values": {"filled_shells": {"Pb 6s": {"electrons_per_atom": 1.9, "centre_eV": -5.26, "lower_mark_eV": -8.5, "upper_mark_eV": -0.7}, "Pb 6p": {"electrons_per_atom": 0.9, "centre_eV": -3.92, "lower_mark_eV": -7.9, "upper_mark_eV": -1.5}, "C 2p": {"electrons_per_atom": 1.4, "centre_eV": -6.14, "lower_mark_eV": -6.8, "upper_mark_eV": -5.5}, "O 2p": {"electrons_per_atom": 4.8, "centre_eV": -3.41, "lower_mark_eV": -7.3, "upper_mark_eV": -0.9}}, "shares_within_0.3_eV_of_the_valence_band_top_percent": {"O 2p": 70, "Pb 6s": 26, "Pb 6p": 2, "the rest": 2}, "shares_within_0.3_eV_of_the_conduction_band_bottom_percent": {"Pb 6p": 66, "C 2p": 9, "O 2p": 6, "the rest": 19}, "shares_of_the_highest_filled_state_percent": {"O 2p": 68, "Pb 6s": 28, "Pb 6p": 2, "the rest": 2}, "shares_of_the_lowest_empty_state_percent": {"Pb 6p": 61, "C 2p": 9, "O 2p": 4, "the rest": 26}}, "structure": {"cell": {"a": 5.142, "b": 11.768, "c": 7.443}, "sites": [["Na", "2a", 0, 0, 0], ["Na", "2b", 0.5, 0, 0.3006], ["Pb", "4d", 0, 0.216, 0.4147], ["C", "2a", 0, 0, 0.6163], ["C", "4e", 0.5, 0.1917, 0.0697], ["O", "2a", 0, 0, 0.4401], ["O", "4d", 0, 0.0949, 0.6997], ["O", "4e", 0.5, 0.2123, 0.487], ["O", "8f", 0.283, 0.143, 0.1106]], "relaxed_in": "r²SCAN", "starting_structure": "a guess, made by putting other elements into another crystal's structure, and relaxing or resizing it with learned potentials"}, "ground_state": {"method": "r²SCAN", "program": "our DFT code", "energy_above_hull_meV_per_atom": 1, "magnetic_order": "none"}, "run_times": {"this_property": ["Our DFT code, r²SCAN single point with density of states (16 atoms, 80 k-points, 891-point k-mesh for the density of states): 24 s on 16 vCPUs (AMD EPYC)."]}}